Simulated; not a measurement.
{"material": "P4₂/mnm PbO₂(100) on Ia-3 Lu₂O₃(100)", "family": "junctions of semiconductors and insulators", "design": {"substrate": "Lu2O3", "film": "PbO2", "fit": 1}, "method": "Our DFT code. r²SCAN+rVV10 with PAW at 480 eV and a dipole correction, on two stoichiometric slabs that meet at one interface, in vacuum. A metal's slab is about 12 Å thick, and another's about 18 to 22 Å, or less in the densest crystals. The learned potential PET-MAD, with D3, thins the strained film, relaxes each slab's far face, and searches the placings of a few stored endings. It moves a magnetic metal, and some other magnets, only as a whole, and those thin as a usual metal does. For up to three pairs of endings, DFT then relaxes up to 6 Å on each side of the interface, with the rest of the film rigid, and the same atoms of each slab alone. The values are those of the pair with the highest work of separation less the cost of its two cuts, which is the potential's less what the bare slabs gain in DFT. Band edges are the unstrained bulk crystals' in HSE06, plus spin–orbit shifts from r²SCAN in VASP where an element is as heavy as Cu (in a magnet, only with Se, Br, Te or I). They are lined up by the atoms' potentials in each slab's middle, and followed to the interface along any field there. Where a metal's carriers enter r²SCAN's own bands, they are read just behind the relaxed atoms. The crystals were relaxed once beforehand in VASP's r²SCAN+rVV10, and PET-MAD ranked their faces.", "check_against_measurements": {"summary": "The valence offsets were compared with published measurements on 103 pairs, whatever face was measured, and the conduction offsets on 40, many of them derived from measured gaps. They were 0.91 and 0.93 eV off (root mean square). Half of the valence offsets were within 0.38 eV, but 19 missed by over 1 eV, and the worst by 3.9 eV. Sorted afterwards, those with a face that is said to be made neutral by a partly filled plane, or with a warning of a field, did no better than predicting no change, and those with a gap of over 6 eV were about 1.2 eV off. The work and the dipole are unchecked. About a fifth of the library was added after this comparison: most of its magnets, ordered alloys and semimetals, every crystal of over 24 atoms, and those with Pr, Nd or a noble gas.", "properties": {"valence offset": {"bar": "missed, with a mean error in a change of 0.92 eV, against a bar of 0.35 and 1.76 for predicting no change", "least_change_taken_as_resolved": "0.95 eV"}, "conduction offset": {"bar": "missed, with a mean error in a change of 0.70 eV, against a bar of 0.35 and 1.42 for predicting no change", "least_change_taken_as_resolved": "0.95 eV"}}}, "known_limit": "Where our DFT code holds a lanthanide's 4f shell in the core, it uses pslibrary's PAW files with an added f projector. That projector was set by agreement with VASP, so a repeat in VASP isn't wholly independent.", "no_result": "PbO₂ has no gap in HSE06 with spin–orbit coupling.", "run_times": ["r²SCAN+rVV10 potentials and edges of a bulk crystal in our DFT code (40 atoms): 13 s on 16 vCPUs (AMD EPYC).", "HSE06 band edges of a bulk crystal in our DFT code (40 atoms): 102 s on 60 vCPUs (AMD EPYC).", "r²SCAN+rVV10 potentials and edges of a bulk crystal in our DFT code (6 atoms): 19 s on 16 vCPUs (Intel Xeon).", "HSE06 band edges of a bulk crystal in our DFT code (6 atoms): 9 s on 16 vCPUs (AMD EPYC).", "structure search with the learned potential PET-MAD and D3 (322 atoms): 1,395 s on 16 vCPUs (AMD EPYC)."]}